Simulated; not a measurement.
{"title": "Diffusion of Li through HfB₂, as an interstitial", "series": ["Guests in HfB₂, between the sites", "Li in conducting borides, oxides and phosphides, between the sites"], "method": "Plane-wave PAW DFT in our DFT code, in a neutral periodic cell of the ideal crystal, of fixed size, at 0 K, with no zero-point energy or spin–orbit coupling. The learned potential PET-OMat-S 1.0 proposed starting structures, and gives none of the values. r²SCAN relaxed them with quicker settings: a 2×2×2 k-mesh, a smearing of 0.2 eV, coarser grids, larger cores for a host's late metals, and plane waves that fade out around 390 eV. r²SCAN's energies are single points at those structures, on a 5×5×5 mesh (interpolated from a coarser one) with that cutoff at 390 eV and a search for lower electronic and magnetic states, and are extrapolated from a smearing of 0.1 eV to none. PBEsol, RPBE and optB86b-vdW gave single points on the coarse mesh, with spin only where r²SCAN has moments and with those structures stretched to each one's own lattice, and take r²SCAN's correction for the mesh.", "search": "The potential found 9 forms and tried 18 paths between them. r²SCAN then made 10 relaxations, screened the saddles that could matter by single points, and made 2 climbing-image elastic bands, from bent starts. No saddle's vibrations were calculated. The search lets the guest push out a host atom that stays near, but adds no other defect to the ideal crystal. This is diffusion through the perfect lattice, while in a real film grain boundaries are often much faster.", "definitions": "The migration barrier is the highest saddle of the lowest path found on which the guest can travel without end, over the defect's lowest form. The highest saddle over the guest's own element is the solution energy plus the barrier. The guest comes from body-centred cubic Li. A relaxation volume is by how much the defect would swell the crystal at a fixed shape (which the bulk modulus also assumes), and directions are on the conventional cell's three axes.", "known_errors": "Interstitials' barriers in compounds haven't been checked against measurements. In tests, a final mesh 1.6 times as dense moved 9 barriers by 0.01 eV on average (0.4% of their size, and 0.03 eV at most), and 21 vacancies' formation energies by 0.03 eV on average (1.4% of their size, and 0.13 eV at most). Cells of twice the size moved 14 barriers by 0.09 eV on average (3.0% of their size, and 0.39 eV at most), and 12 vacancies' formation energies by 0.07 eV on average (2.3% of their size, and 0.29 eV at most). VASP in our DFT code's place moved 7 barriers by 0.01 eV on average (0.3% of their size, and 0.02 eV at most), and 4 vacancies' formation energies by 0.01 eV on average (0.3% of their size, and 0.02 eV at most). The search can miss a lower path or form. Of 53 routes that a test searched again, twice as hard and with other potentials, 4 ended with a saddle or a resting form over 0.1 eV lower, and 2 with one that much higher, by up to 23% of the barrier. ", "host": {"name": "HfB₂", "structure": "AlB₂ type", "space_group": "P6/mmm (191)", "r²SCAN lattice constants, Å": [3.137, 3.137, 3.479], "r²SCAN bulk modulus, GPa": 258, "supercell": "192 sites, at least 12.55 Å from their images", "formation energy, eV per atom": {"r²SCAN": -1.07, "PBEsol": -1.08, "RPBE": -0.98, "optB86b-vdW": -1.04}, "r²SCAN mean Bader charges, e": {"Hf": 1.7, "B": -0.85}, "r²SCAN chemical potentials, in eV from the pure elements'": {"Hf-rich": {"Hf": 0.0, "B": -1.6}, "B-rich": {"Hf": -3.21, "B": 0.0}}}, "values": {"migration barrier, eV": {"r²SCAN": 0.83, "PBEsol": 0.73, "RPBE": 0.85, "optB86b-vdW": 0.79}, "solution energy, eV": {"r²SCAN": 6.67, "PBEsol": 6.62, "RPBE": 6.57, "optB86b-vdW": 6.53}, "highest saddle over the guest's own element, eV": {"r²SCAN": 7.51, "PBEsol": 7.35, "RPBE": 7.42, "optB86b-vdW": 7.32}, "directions": "That barrier is for travel within the (0 0 1) plane or any equivalent.", "migration barrier in all three dimensions, eV": {"r²SCAN": 1.81, "PBEsol": 1.74, "RPBE": 1.73, "optB86b-vdW": 1.73}, "agreement": "r²SCAN, PBEsol, RPBE and optB86b-vdW put the migration barrier from 0.73 to 0.85 eV, a spread of 14% of r²SCAN's value."}, "rates": {"about": "Each is log₁₀ of a rate in s⁻¹, as ν exp(−E/kT) with that functional's energy. ν is 7.8 THz, the frequency in a sine-shaped well of the limiting hop's r²SCAN height, length and mass. That leaves out the entropy and the number of equivalent hops, which can add two or more decades, and an error of 0.1 eV is 0.75 decades at 400 °C.", "one interstitial's passages over the highest saddle": {"100 °C": {"r²SCAN": 1.6, "PBEsol": 3.1, "RPBE": 1.4, "optB86b-vdW": 2.3}, "400 °C": {"r²SCAN": 6.7, "PBEsol": 7.4, "RPBE": 6.5, "optB86b-vdW": 7.0}, "800 °C": {"r²SCAN": 9.0, "PBEsol": 9.5, "RPBE": 8.9, "optB86b-vdW": 9.2}}}, "the lowest form, in r²SCAN": {"form": "The guest lies off the sites, 1.74 Å from the nearest.", "guest's nearest atoms' distances, Å": {"B": [1.87, 1.87, 1.87, 1.87, 1.87, 1.87], "Hf": [2.02, 2.02]}, "guest's Bader charge, e": 0.75, "guest's Bader volume, Å³": 1.8, "guest's moment, μB": 0.0, "relaxation volume, Å³": 9.5, "atoms around the guest (x y z from it, Å)": "B 0.00 -1.87 0.00; B 1.62 -0.94 0.00; B -1.62 0.94 0.00; B 0.00 1.87 0.00; B -1.62 -0.94 0.00; B 1.62 0.94 0.00; Hf 0.00 0.00 -2.02; Hf 0.00 0.00 2.02"}, "the highest saddle, in r²SCAN": {"on a hop in which": "the guest moves 1.85 Å", "guest's nearest atoms' distances, Å": {"Hf": [1.9, 1.9], "B": [2.0, 2.0, 2.0, 2.0]}, "guest's Bader charge, e": 0.74, "guest's Bader volume, Å³": 2.0, "guest's moment, μB": 0.0, "relaxation volume, Å³": 9.4, "atoms around the guest (x y z from it, Å)": "Hf 0.95 -1.65 0.00; Hf -0.95 1.65 0.00; B 0.78 0.45 -1.78; B -0.78 -0.45 -1.78; B 0.78 0.45 1.79; B -0.78 -0.45 1.79; Hf 2.33 1.35 0.00; Hf -2.33 -1.35 0.00; B 2.36 -0.47 -1.74; B 0.77 2.28 -1.74; B -0.77 -2.28 -1.74; B -2.36 0.47 -1.74; B 2.36 -0.47 1.75; B 0.77 2.28 1.75; B -0.77 -2.28 1.75; B -2.36 0.47 1.75"}, "path": {"about": "Energies here are r²SCAN's with the quicker settings, over form A, which is the lowest with the final ones. These hops can be repeated without end, and each round advances the guest by 1.57 Å along [1 1 0] on average.", "forms": {"A": {"energy, eV": 0.0, "form": "The guest lies off the sites, 1.74 Å from the nearest."}, "B": {"energy, eV": 0.54, "form": "The guest lies off the sites, 1.74 Å from the nearest."}}, "hops": [{"from": "B", "to": "B", "in which": "the guest moves 1.85 Å", "top, eV": 0.84}]}, "run_times": ["r²SCAN relaxation of the perfect supercell, in our DFT code (192 atoms): 156 s on 16 vCPUs (AMD EPYC).", "r²SCAN single points at the full cutoff, on the fine mesh with a search for lower electronic states, and on the coarse mesh, in our DFT code (192 atoms): 618 s on 32 vCPUs (AMD EPYC).", "single points in PBEsol, RPBE, optB86b-vdW, in our DFT code (192 atoms): 311 s on 8 vCPUs (AMD EPYC).", "relaxations of a reference crystal or molecule in each functional, in our DFT code, 8 runs (2 to 36 atoms): 8 to 49 s each on 8 vCPUs (AMD EPYC).", "a search for forms and paths with the learned potential PET-OMat-S 1.0, which only proposes structures (193 atoms): 586 s on 8 vCPUs (AMD EPYC).", "a stretch of the search for the lowest path, which is many r²SCAN relaxations and elastic bands, in our DFT code (193 atoms): 121 s on one H100.", "r²SCAN single points at the full cutoff, on the fine mesh with a search for lower electronic states, and on the coarse mesh, in our DFT code, 3 runs (193 atoms): 42 to 44 s each on one H100.", "single points in PBEsol, RPBE, optB86b-vdW, in our DFT code (193 atoms): 26 s on one H100."]}